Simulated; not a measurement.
{"material": "R-3m SnSb₂Te₄(0001) on Pnma GeS(100)", "family": "junctions of semiconductors and insulators", "design": {"substrate": "GeS", "film": "SnSb2Te4", "fit": 1}, "method": "One abrupt interface between two stoichiometric slabs in vacuum, at 0 K, with the film strained to the substrate. Indices are on the axes of each space group's standard setting. Each crystal was relaxed beforehand in r²SCAN+rVV10 in VASP. The learned potential PET-MAD ranked its faces and endings, and with D3 chose the arrangement, and but for magnetic metals and some other magnets set the film's thinning and inner displacements and each slab's far face, which DFT holds as they are. r²SCAN+rVV10 in our DFT code (PAW, 480 eV, dipole correction) relaxed up to 6 Å on each side of the interface, and the same atoms of each slab alone, for up to three pairs of endings. The values are those of the pair with the highest work of separation less the cost of its two cuts, which is the potential's less what the bare slabs gain in DFT. Band edges are those of the unstrained bulk crystals in HSE06, plus any spin–orbit shift from r²SCAN in VASP, lined up by the atoms' potentials in each slab's middle, and followed to the interface along any field there.", "check_against_measurements": {"summary": "The valence offsets were compared with published measurements on 103 pairs, whatever face was measured, and the conduction offsets on 40, many of them derived from measured gaps. They were 0.91 and 0.93 eV off (root mean square). Half of the valence offsets were within 0.38 eV, but 19 missed by over 1 eV, and the worst by 3.9 eV. Sorted afterwards, those with a face that is said to be made neutral by a partly filled plane, or with a warning of a field, did no better than predicting no change, and those with a gap of over 6 eV were about 1.2 eV off. The work and the dipole are unchecked. About a fifth of the library was added after this comparison: most of its magnets, ordered alloys and semimetals, every crystal of over 24 atoms, and those with Pr, Nd or a noble gas.", "properties": {"valence offset": {"bar": "missed, with a mean error in a change of 0.92 eV, against a bar of 0.35 and 1.76 for predicting no change", "least_change_taken_as_resolved": "0.95 eV"}, "conduction offset": {"bar": "missed, with a mean error in a change of 0.70 eV, against a bar of 0.35 and 1.42 for predicting no change", "least_change_taken_as_resolved": "0.95 eV"}}}, "known_limit": "Our DFT code often warns that a k-mesh, which is shifted off Γ, lacks the crystal's symmetry. For 107 bulk crystals with that warning, the HSE06 gaps were within 0.1 eV of VASP's. Its effect on the slabs is untested.", "warnings": ["Spin–orbit coupling may close or invert SnSb₂Te₄'s gap, which these edges don't allow for, so they may be out by a few tenths of an eV.", "Nothing tests how far the two crystals would react in time, or whether this interface could be grown. Other faces, endings or oxygen contents can give very different values."], "substrate": {"formula": "GeS", "space_group": "Pnma", "lattice_lengths_A": [10.519, 3.602, 4.409], "face": "(100)", "cells_in_the_ending": 1, "outer_planes_before_relaxing": "GeS, GeS at 2.5 Å", "on_the_relaxed_bare_face": "each element's outermost atom lies at a depth of 0.0 Å for Ge and 0.3 Å for S", "hse06_gap_eV": 1.69, "r2scan_rvv10_gap_without_spin_orbit_coupling_eV": 1.3, "spin_orbit_coupling_included": true, "bare_ionisation_energy_eV": 5.16, "bare_electron_affinity_eV": 3.47}, "film": {"formula": "SnSb2Te4", "space_group": "R-3m", "lattice_lengths_A": [4.333, 4.333, 42.31], "face": "(0001)", "cells_in_the_ending": 1, "outer_planes_before_relaxing": "Te, Sb at 1.7 Å", "on_the_relaxed_bare_face": "each element's outermost atom lies at a depth of 0.0 Å for Te, 1.7 Å for Sb and 5.6 Å for Sn", "note": "The lattice lengths are the unstrained crystal's, and the bare levels the strained film's.", "hse06_gap_eV": 0.22, "r2scan_rvv10_gap_without_spin_orbit_coupling_eV": 0.43, "spin_orbit_coupling_included": true, "bare_ionisation_energy_eV": 4.76, "bare_electron_affinity_eV": 4.54}, "fit": "2 cells of SnSb₂Te₄(0001) on 2 of GeS(100), with [1-210] along [001], in 31.8 Å² and 68 atoms; the film is strained by +1.8% and −4.0% in the plane and +1.6% along its normal", "values": {"valence_offset_eV": 0.38, "conduction_offset_eV": -1.09, "work_of_separation_J_per_m2": 0.33, "shortest_distance_across_A": 3.63, "interface_dipole_eV": -0.02, "alignment": "straddling (type I), with the lower conduction edge in SnSb₂Te₄ and the higher valence edge in SnSb₂Te₄"}, "standard_errors": {}, "definitions": {"valence_offset_eV": "The film's valence edge less the substrate's.", "conduction_offset_eV": "The film's conduction edge less the substrate's.", "work_of_separation_J_per_m2": "The energy to part the interface into two relaxed slabs, with the film still strained.", "shortest_distance_across_A": "The shortest distance between an atom of the substrate and one of the film.", "interface_dipole_eV": "How far joining raises the film's levels against the substrate's, from where a common vacuum level puts them."}, "search": ["the learned potential PET-MAD, with D3's dispersion, relaxed 32 placings, and has a work of separation of 0.29 J/m² for this one", "GeS ends, before relaxing and in one cell of its face, in GeS, GeS at 2.5 Å", "SnSb₂Te₄ ends, before relaxing and in one cell of its face, in Te, Sb at 1.7 Å"], "other_endings": [], "bonding": "shortest distance across 3.63 Å (Te–S, the film's atom first); contacts within 1.17 times their covalent radii and 0.7 Å of both atoms' shortest: none", "structure": {"cell_A": [[0.0, 4.409, 0.0], [-7.204, 0.0, 0.0], [0.0, 0.0, 67.2]], "symbols": "Ge S S Ge Ge S S Ge Ge S S Ge Ge S S Ge Ge S S Ge Ge S S Ge Ge S S Ge Ge S S Ge Ge S S Ge Ge S S Ge Te Sb Te Sn Te Sb Te Te Sb Te Sn Te Sb Te Te Sb Te Sn Te Sb Te Te Sb Te Sn Te Sb Te", "substrate_atoms": 40, "positions_from_the_learned_potential_A": [[-0.9, 2.65, 7.27], [-2.7, 4.25, 7.59], [-0.9, 2.06, 9.62], [-2.7, 0.46, 9.92], [-0.9, 3.83, 12.64], [-2.7, 2.24, 12.93], [-0.9, 0.03, 15.0], [-2.7, 1.63, 15.3], [-0.9, 2.78, 17.9], [-2.7, 4.38, 18.19], [-0.9, 2.17, 20.26], [-2.7, 0.58, 20.56], [-0.9, 3.83, 23.16], [-2.7, 2.24, 23.45], [-0.9, 0.03, 25.52], [-2.7, 1.63, 25.82], [-0.9, 2.65, 28.56], [-2.69, 4.26, 28.82], [-0.9, 2.05, 30.91], [-2.71, 0.46, 31.18], [-4.5, 2.65, 7.27], [-6.3, 4.25, 7.59], [-4.5, 2.06, 9.62], [-6.3, 0.46, 9.92], [-4.5, 3.83, 12.64], [-6.3, 2.24, 12.93], [-4.5, 0.03, 15.0], [-6.3, 1.63, 15.3], [-4.5, 2.78, 17.9], [-6.3, 4.38, 18.19], [-4.5, 2.17, 20.26], [-6.3, 0.58, 20.56], [-4.5, 3.83, 23.16], [-6.3, 2.24, 23.45], [-4.5, 0.03, 25.52], [-6.3, 1.63, 25.82], [-4.5, 2.68, 28.51], [-6.31, 4.26, 28.82], [-4.5, 2.07, 30.84], [-6.29, 0.46, 31.18], [-3.64, 3.79, 59.93], [-4.79, 1.59, 58.24], [-2.33, 1.58, 56.24], [-3.45, 3.79, 54.34], [-4.63, 1.58, 52.43], [-2.21, 1.59, 50.43], [-3.38, 3.79, 48.75], [-4.72, 1.58, 45.61], [-2.28, 1.58, 43.93], [-3.46, 3.79, 41.93], [-4.65, 1.58, 40.02], [-2.17, 1.58, 38.13], [-3.3, 3.8, 36.13], [-0.86, 3.81, 34.43], [-0.04, 1.58, 59.93], [-1.19, 3.79, 58.24], [-5.93, 3.79, 56.24], [-7.05, 1.58, 54.34], [-1.03, 3.79, 52.43], [-5.81, 3.79, 50.43], [-6.98, 1.58, 48.75], [-1.12, 3.79, 45.61], [-5.89, 3.79, 43.93], [-7.07, 1.58, 41.93], [-1.05, 3.79, 40.02], [-5.77, 3.8, 38.12], [-6.91, 1.57, 36.12], [-4.45, 1.57, 34.45]], "relaxed_positions_A": [[-0.9, 2.65, 7.27], [-2.7, 4.25, 7.59], [-0.9, 2.06, 9.62], [-2.7, 0.46, 9.92], [-0.9, 3.83, 12.64], [-2.7, 2.24, 12.93], [-0.9, 0.03, 15.0], [-2.7, 1.63, 15.3], [-0.9, 2.78, 17.9], [-2.7, 4.38, 18.19], [-0.9, 2.17, 20.26], [-2.7, 0.58, 20.56], [-0.9, 3.83, 23.16], [-2.7, 2.24, 23.45], [-0.9, 0.03, 25.52], [-2.7, 1.63, 25.82], [-0.9, 2.67, 28.54], [-2.69, 4.28, 28.82], [-0.9, 2.06, 30.9], [-2.72, 0.47, 31.16], [-4.5, 2.65, 7.27], [-6.3, 4.25, 7.59], [-4.5, 2.06, 9.62], [-6.3, 0.46, 9.92], [-4.5, 3.83, 12.64], [-6.3, 2.24, 12.93], [-4.5, 0.03, 15.0], [-6.3, 1.63, 15.3], [-4.5, 2.78, 17.9], [-6.3, 4.38, 18.19], [-4.5, 2.17, 20.26], [-6.3, 0.58, 20.56], [-4.5, 3.83, 23.16], [-6.3, 2.24, 23.45], [-4.5, 0.03, 25.52], [-6.3, 1.63, 25.82], [-4.5, 2.69, 28.5], [-6.31, 4.28, 28.82], [-4.5, 2.09, 30.83], [-6.29, 0.47, 31.17], [-3.65, 3.78, 59.92], [-4.8, 1.58, 58.24], [-2.34, 1.58, 56.24], [-3.46, 3.79, 54.34], [-4.64, 1.58, 52.43], [-2.22, 1.59, 50.43], [-3.38, 3.79, 48.75], [-4.72, 1.58, 45.6], [-2.29, 1.58, 43.92], [-3.47, 3.79, 41.92], [-4.66, 1.58, 40.01], [-2.18, 1.57, 38.09], [-3.28, 3.8, 36.11], [-0.87, 3.8, 34.4], [-0.05, 1.58, 59.92], [-1.2, 3.79, 58.24], [-5.94, 3.79, 56.24], [-7.06, 1.58, 54.34], [-1.03, 3.78, 52.43], [-5.82, 3.79, 50.43], [-6.98, 1.58, 48.75], [-1.12, 3.78, 45.6], [-5.89, 3.78, 43.92], [-7.07, 1.58, 41.92], [-1.05, 3.79, 40.01], [-5.79, 3.79, 38.09], [-6.9, 1.57, 36.1], [-4.46, 1.57, 34.42]], "largest_force_eV_per_A": 0.02}, "run_times": ["structure search with the learned potential PET-MAD and D3 (68 atoms): 170 s on 16 vCPUs (AMD EPYC).", "r²SCAN+rVV10 potentials and edges of a bulk crystal in our DFT code, 2 runs (7 to 8 atoms): 6 s each on 16 vCPUs (AMD EPYC, Intel Xeon).", "HSE06 band edges of a bulk crystal in our DFT code, 2 runs (7 to 8 atoms): 6 to 11 s each on 16 vCPUs (AMD EPYC).", "r²SCAN+rVV10 relaxation of a slab in our DFT code, 3 runs (28 to 68 atoms): 31 to 124 s each on 16 vCPUs (Intel Xeon).", "r²SCAN+rVV10 single point of a slab in our DFT code, 3 runs (28 to 68 atoms): 28 to 128 s each on 16 vCPUs (Intel Xeon)."]}